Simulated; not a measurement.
{"property": "energy of slip along a plane", "host": "Si", "host_structure": "diamond-cubic", "slip": "slip by 1/2[1 -1 0] on (1 1 1), in the shuffle set", "condition": "−3% of normal strain", "series": ["The slip by 1/2[1 -1 0] on (1 1 1), in the shuffle set in diamond-cubic Si, by normal strain"], "definition": "It's the generalised stacking-fault energy: the excess over the perfect crystal, for each unit of area, as the crystal above a plane slips on that below. Its highest value is the unstable fault energy, and isn't a dislocation's Peierls barrier. On the straight path the atoms and the cell relax only along the normal. Its second half mirrors its first. On the free path they also relax sideways, at right angles to the vector. No atom relaxes along the vector, and the plane keeps its smallest cell, so a lower route may exist. The strain lies along the normal, with the plane's lattice held. Every functional's energy is at r²SCAN's constant normal stress, and counts the work done against that, which is most of the strain's effect, so their agreement on it says little.", "method": "r²SCAN, with plane waves and PAW, in a leaning periodic cell of 14 atoms with no vacuum, and one slip plane in its 21 Å. The learned potential PET-MAD mapped 143 shifts, up to 1.4 Å to either side of the straight path, in the unstrained neutral crystal. Its lowest route gave the free path's starts. The plane waves faded out smoothly about a cutoff of 300 eV, with Gaussian smearing of 0.05 eV, and energies are taken to zero width. It was relaxed on 7×7×1 k-points, and its energy is on 12×12×1. The DFT code's search for lower electronic states ran on each final structure, and included magnetic ones. HSE06, PBEsol and LDA repeated the highest points as single points on r²SCAN's structures, at 300, 300 and 300 eV. The structures were scaled by 0.998 for PBEsol and 0.992 for LDA, which brings the pure host to that functional's own volume. HSE06 took the coarser mesh, and its energies add r²SCAN's change from that to the finer one. There is no spin–orbit coupling, and no vibration or temperature. Neighbours are listed out to 2.88 Å, or to 1.22 times the nearest one's distance if that is more.", "known_errors": "The energy of slip hasn't been checked against measurements. Cells half as long again moved six curves' tops by 0.3% on average. A search on a wider grid, with about four times the points, found no lower unbroken path for any of 20 curves drawn at random. The effect of strain or of carriers hasn't been checked against measurements.", "geometry_r2SCAN": {"vector_in_the_printed_cells_ang": [1.925, -3.334, 0.0], "its_length_ang": 3.85, "gap_between_the_atomic_planes_ang": 2.314}, "straight_path": {"highest_energy_mJ_per_m2": {"r2SCAN": 1753, "HSE06": 1841, "PBEsol": 1317, "LDA": 1357}, "agreement": "The methods agree on the sign. They span 524, or 33% of their mean size.", "its_share_of_the_vector": 0.5, "steepest_slope_r2SCAN_GPa": 15.94, "curve_r2SCAN": {"share_of_the_vector": [0.071, 0.143, 0.214, 0.286, 0.357, 0.429, 0.5], "energy_mJ_per_m2": [51.6, 208, 471, 839, 1269, 1628, 1753], "restoring_stress_GPa": [3.77, 7.61, 11.52, 15.08, 15.02, 8.89, 0.0], "expansion_along_the_normal_ang": [0.0, -0.01, -0.04, -0.06, -0.11, -0.2, -0.22], "gap_on_the_mesh_eV": [0.86, 0.77, 0.48, 0.11, 0.0, 0.0, 0.0], "shortest_distance_across_the_plane_ang": ["Si–Si 2.32", "Si–Si 2.34", "Si–Si 2.37", "Si–Si 2.42", "Si–Si 2.50", "Si–Si 2.60", "Si–Si 2.77"]}, "at_the_highest_point_r2SCAN": {"on_the_coarser_mesh_mJ_per_m2": 1760, "nearest_inequivalent_atoms": [{"element": "Si", "height_ang": -4.83, "neighbours_ang": "1 Si at 2.315, 3 Si at 2.337", "bader_charge_e": 0.0}, {"element": "Si", "height_ang": -4.11, "neighbours_ang": "1 Si at 2.323, 3 Si at 2.337", "bader_charge_e": -0.01}, {"element": "Si", "height_ang": -1.78, "neighbours_ang": "1 Si at 2.323, 3 Si at 2.359", "bader_charge_e": 0.09}, {"element": "Si", "height_ang": -0.99, "neighbours_ang": "3 Si at 2.359, 2 Si at 2.766", "bader_charge_e": -0.09}], "cell_ang": [[3.85, 0.0, 0.0], [1.925, 3.334, 0.0], [-0.962, -0.556, 21.12]], "atoms_ang": ["Si 1.925 1.111 1.284", "Si 3.850 2.223 2.018", "Si 3.850 2.223 4.333", "Si 0.000 0.000 5.055", "Si 0.000 0.000 7.378", "Si 1.925 1.111 8.170", "Si 4.812 2.778 10.157", "Si 0.962 0.556 10.948", "Si 0.962 0.556 13.271", "Si 2.887 1.667 13.993", "Si 2.887 1.667 16.309", "Si 4.812 2.778 17.042", "Si 4.812 2.778 19.355", "Si 0.962 0.556 20.091"]}}, "free_path": {"highest_energy_mJ_per_m2": {"r2SCAN": 1676, "HSE06": 1758, "PBEsol": 1238, "LDA": 1276}, "agreement": "The methods agree on the sign. They span 520, or 35% of their mean size.", "its_share_of_the_vector": 0.5, "curve_r2SCAN": {"share_of_the_vector": [0.071, 0.143, 0.214, 0.286, 0.357, 0.429, 0.5, 0.571, 0.643, 0.714, 0.786, 0.857, 0.929], "energy_mJ_per_m2": [51.6, 207, 467, 828, 1234, 1560, 1676, 1560, 1234, 828, 467, 207, 51.6], "restoring_stress_GPa": [3.76, 7.56, 11.35, 14.63, 13.78, 8.76, 0.0, -8.76, -13.78, -14.63, -11.35, -7.56, -3.76], "expansion_along_the_normal_ang": [0.0, -0.01, -0.04, -0.07, -0.13, -0.16, -0.23, -0.16, -0.13, -0.07, -0.04, -0.01, 0.0], "move_to_the_side_ang": [-0.01, -0.04, -0.09, -0.16, -0.29, -0.42, -0.45, -0.42, -0.29, -0.16, -0.09, -0.04, -0.01], "gap_on_the_mesh_eV": [0.86, 0.77, 0.45, 0.06, 0.0, 0.0, 0.0, 0.0, 0.0, 0.06, 0.45, 0.77, 0.86], "shortest_distance_across_the_plane_ang": ["Si–Si 2.32", "Si–Si 2.34", "Si–Si 2.37", "Si–Si 2.42", "Si–Si 2.49", "Si–Si 2.61", "Si–Si 2.76", "Si–Si 2.61", "Si–Si 2.49", "Si–Si 2.42", "Si–Si 2.37", "Si–Si 2.34", "Si–Si 2.32"]}, "at_the_highest_point_r2SCAN": {"on_the_coarser_mesh_mJ_per_m2": 1686, "nearest_inequivalent_atoms": [{"element": "Si", "height_ang": -4.83, "neighbours_ang": "1 Si at 2.315, 3 Si at 2.338", "bader_charge_e": 0.0}, {"element": "Si", "height_ang": -4.1, "neighbours_ang": "1 Si at 2.322, 3 Si at 2.338", "bader_charge_e": 0.0}, {"element": "Si", "height_ang": -1.78, "neighbours_ang": "1 Si at 2.322, 1 Si at 2.333, 2 Si at 2.376", "bader_charge_e": 0.09}, {"element": "Si", "height_ang": -0.99, "neighbours_ang": "1 Si at 2.333, 2 Si at 2.376, 2 Si at 2.759", "bader_charge_e": -0.09}], "cell_ang": [[3.85, 0.0, 0.0], [1.925, 3.334, 0.0], [-1.354, -0.782, 21.111]], "atoms_ang": ["Si 2.010 1.161 1.286", "Si 3.934 2.271 2.020", "Si 3.954 2.283 4.335", "Si 0.103 0.059 5.060", "Si -0.020 -0.012 7.378", "Si 1.879 1.085 8.175", "Si 4.644 2.681 10.146", "Si 0.768 0.443 10.943", "Si 0.644 0.372 13.261", "Si 2.569 1.483 13.986", "Si 2.588 1.494 16.301", "Si 4.512 2.605 17.035", "Si 4.509 2.603 19.348", "Si 0.659 0.381 20.084"]}}, "perfect_crystal_r2SCAN": {"space_group": "Fd-3m (227)", "unstrained_cell_to_which_the_indices_refer": {"a_ang": 5.444, "b_ang": 5.444, "c_ang": 5.444, "alpha": 90.0, "beta": 90.0, "gamma": 90.0}, "bulk_modulus_at_fixed_shape_and_sites_GPa": 97, "unstrained_gap_eV": 0.77, "stress_xx_yy_zz_GPa_tension_positive": [-1.4, -1.4, -6.5], "atoms": [{"element": "Si", "neighbours_ang": "1 Si at 2.314, 3 Si at 2.341", "bader_charge_e": 0.0}]}, "run_times": ["r²SCAN relaxation of the perfect crystal, in the DFT code (2 atoms): 6 s on 8 vCPUs (AMD EPYC).", "a search of paths of slip on the learned potential PET-MAD (8 atoms): 26 s on 16 vCPUs (AMD EPYC).", "r²SCAN single points of the perfect crystal, in the DFT code (14 atoms): 19 s on 8 vCPUs (AMD EPYC).", "r²SCAN relaxations and single points along a slip, in the DFT code, 3 runs (14 atoms): 20 to 164 s each on 16 vCPUs (AMD EPYC).", "HSE06 single points on r²SCAN's structures, in the DFT code (14 atoms): 16 s on one H200.", "PBEsol search for the perfect crystal's volume, in the DFT code (2 atoms): 4 s on 8 vCPUs (AMD EPYC).", "PBEsol single points on r²SCAN's structures, in the DFT code (14 atoms): 14 s on 16 vCPUs (AMD EPYC).", "LDA search for the perfect crystal's volume, in the DFT code (2 atoms): 4 s on 8 vCPUs (AMD EPYC).", "LDA single points on r²SCAN's structures, in the DFT code (14 atoms): 12 s on 16 vCPUs (AMD EPYC)."]}